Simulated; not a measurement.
{"series": "N adsorbed at steps", "what_changes": "the surface and its step", "about": "These values are gathered from the members' own records, and the series may have further members that aren't given here. A pair of members is compared in the methods that have both. The methods disagree on it if two put it in opposite orders, each by more than any stated margin, and it's otherwise too close to tell if one is within that margin. Signs are counted likewise. A percentage is null where the mean size is within the margin. Agreement between methods doesn't show that they're right.", "quantities": [{"quantity": "the binding to the step, in eV", "methods_and_checks": [{"for": ["the A step (close-packed, with a square microfacet) on Cu(111)", "the A step (close-packed, with a square microfacet) on Ru(0001)", "the B step (close-packed, with a triangular microfacet) on Cu(111)", "the B step (close-packed, with a triangular microfacet) on Ir(111)", "the B step (close-packed, with a triangular microfacet) on Rh(111)", "the B step (close-packed, with a triangular microfacet) on Ru(0001)", "the step along [010] on TiN(100)", "the step along [1-11] on Mo(110)", "the step along [1-11] on NiAl(110)", "the step along [1-11] on RuAl(110)", "the step along [1-11] on W(110)"], "about": "Single points in VASP on PBEsol's structures, each stretched to the method's own bulk lattice, at 0 K and with no reconstruction. The method missed our check of whether guests gather at steps: r²SCAN+rVV10 matched 27 of 29 observations on our usual k-mesh, but so does always guessing steps. The cell's size is the largest numerical error that we found. In PBEsol tests of guests on Cu, Mo and Ru, terraces about 1.5 times as wide moved the binding by 0.01 to 0.12 eV, which is 5 to 40% of those over 0.1 eV."}, {"for": ["the B step (close-packed, with a triangular microfacet) on Al(111)"], "about": "Single points in VASP on PBEsol's structures, each stretched to the method's own bulk lattice, at 0 K and with no reconstruction. The k-mesh is about 1.7 times as dense each way as our usual one. The method missed our check of whether guests gather at steps: r²SCAN+rVV10 matched 27 of 29 observations on our usual k-mesh, but so does always guessing steps. The cell's size is the largest numerical error that we found. In PBEsol tests of guests on Cu, Mo and Ru, terraces about 1.5 times as wide moved the binding by 0.01 to 0.12 eV, which is 5 to 40% of those over 0.1 eV."}, {"for": ["the B step (close-packed, with a triangular microfacet) on fcc Co(111)"], "about": "Single points in VASP on PBEsol's structures, each stretched to the method's own bulk lattice, at 0 K and with no reconstruction. The method missed our check of whether guests gather at steps: r²SCAN+rVV10 matched 27 of 29 observations on our usual k-mesh, but so does always guessing steps. The cell's size is the largest numerical error that we found. In PBEsol tests of guests on Cu, Mo and Ru, terraces about 1.5 times as wide moved the binding by 0.01 to 0.12 eV, which is 5 to 40% of those over 0.1 eV. For cobalt, r²SCAN+rVV10 may be unreliable. Unlike PBEsol, RPBE and the LDA, it puts the fcc crystal below the hcp one in our runs, and its energies of steps on fcc Co(100) are 53 to 71% above PBEsol's."}, {"for": ["the step along [011] on Cu(100)"], "about": "Single points in VASP on PBEsol's structures, each stretched to the method's own bulk lattice, at 0 K and with no reconstruction. The k-mesh is about 1.4 times as dense each way as our usual one. The method missed our check of whether guests gather at steps: r²SCAN+rVV10 matched 27 of 29 observations on our usual k-mesh, but so does always guessing steps. The cell's size is the largest numerical error that we found. In PBEsol tests of guests on Cu, Mo and Ru, terraces about 1.5 times as wide moved the binding by 0.01 to 0.12 eV, which is 5 to 40% of those over 0.1 eV."}], "members": [{"member": "the A step (close-packed, with a square microfacet) on Cu(111)", "r²SCAN+rVV10": 0.71, "PBEsol": 0.69, "RPBE": 0.51}, {"member": "the A step (close-packed, with a square microfacet) on Ru(0001)", "r²SCAN+rVV10": 0.06, "PBEsol": 0.05, "RPBE": 0.05}, {"member": "the B step (close-packed, with a triangular microfacet) on Al(111)", "r²SCAN+rVV10": 0.16, "PBEsol": 0.18, "RPBE": 0.09}, {"member": "the B step (close-packed, with a triangular microfacet) on Cu(111)", "r²SCAN+rVV10": 0.31}, {"member": "the B step (close-packed, with a triangular microfacet) on Ir(111)", "r²SCAN+rVV10": 0.43, "PBEsol": 0.38, "RPBE": 0.44}, {"member": "the B step (close-packed, with a triangular microfacet) on Rh(111)", "note": "The single points leave forces of up to 0.44 eV/Å in RPBE, so relaxing further in that method would change the energy more than usual. This metal is nearly magnetic, and spin wasn't tried, so r²SCAN+rVV10's values may not be of its lowest state.", "r²SCAN+rVV10": -0.09, "PBEsol": -0.06, "RPBE": -0.06}, {"member": "the B step (close-packed, with a triangular microfacet) on Ru(0001)", "r²SCAN+rVV10": -0.34, "PBEsol": -0.31, "RPBE": -0.3}, {"member": "the B step (close-packed, with a triangular microfacet) on fcc Co(111)", "note": "The single points leave forces of up to 0.72 eV/Å in r²SCAN+rVV10, so relaxing further in that method would change the energy more than usual. ", "r²SCAN+rVV10": 0.34, "PBEsol": 0.11, "RPBE": 0.0}, {"member": "the step along [010] on TiN(100)", "note": "The single points leave forces of up to 0.51 eV/Å in RPBE, so relaxing further in that method would change the energy more than usual.", "r²SCAN+rVV10": 2.2, "PBEsol": 1.57, "RPBE": 1.81}, {"member": "the step along [011] on Cu(100)", "note": "The binding is unusually sensitive to the k-mesh.", "r²SCAN+rVV10": -0.02, "PBEsol": -0.01, "RPBE": -0.02}, {"member": "the step along [1-11] on Mo(110)", "r²SCAN+rVV10": -0.16, "PBEsol": -0.12, "RPBE": -0.12}, {"member": "the step along [1-11] on NiAl(110)", "r²SCAN+rVV10": 0.21, "PBEsol": 0.15}, {"member": "the step along [1-11] on RuAl(110)", "note": "In r²SCAN+rVV10, spin lowered most clean stepped slabs of this surface. It wasn't tried here, so that method's values may not be of its lowest state. ", "r²SCAN+rVV10": 0.23, "PBEsol": 0.25, "RPBE": 0.13}, {"member": "the step along [1-11] on W(110)", "r²SCAN+rVV10": -0.09, "PBEsol": -0.08, "RPBE": -0.05}]}]}